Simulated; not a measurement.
{"material": "Fm-3m Th(100) on P4/nmm PrOBr(001)", "family": "metals on semiconductors and insulators", "design": {"substrate": "PrOBr", "film": "Th", "fit": 1}, "method": "One abrupt interface between two stoichiometric slabs in vacuum, at 0 K, with the film strained to the substrate. Indices are on the axes of each space group's standard setting. Each crystal was relaxed beforehand in r²SCAN+rVV10 in VASP. The learned potential PET-MAD ranked its faces and endings, and with D3 chose the arrangement, and but for magnetic metals and some other magnets set the film's thinning and inner displacements and each slab's far face, which DFT holds as they are. r²SCAN+rVV10 in our DFT code (PAW, 480 eV, dipole correction) relaxed up to 6 Å on each side of the interface, and the same atoms of each slab alone, for up to three pairs of endings. The values are those of the pair with the highest work of separation less the cost of its two cuts, which is the potential's less what the bare slabs gain in DFT. Band edges are those of the unstrained bulk crystals in HSE06, plus any spin–orbit shift from r²SCAN in VASP, lined up by the atoms' potentials in each slab's middle, and followed to the interface along any field there.", "check_against_measurements": {"summary": "The barriers were compared with published measurements on 249 pairs, whatever face was measured and with a pair's two barriers related by its measured gap, and were 0.45 eV off for electrons and 0.53 for holes (root mean square), with the largest misses on wide gaps. Their differences between two substrates under one metal beat predicting none, though for electrons only narrowly without the gaps of over 5 eV, but those between two metals on one substrate didn't: they were 0.44 eV off against 0.38, though 70% of those measured at 0.2 eV or more had the right sign. The works were compared with those of 62 pairs, mostly from liquid drops on ceramics or glass and then raised by 28% (the median by which the solid metals' calculated surface energies exceed their liquids' measured surface tensions), and were 0.76 J/m² too high on average, most of all on nitrides, SiC and diamond, and their differences were worse than predicting none (1.04 against 0.54 J/m²). The dipole is unchecked. Where two metals' barriers were calculated to differ by 0.65 eV or more, the measured difference was typically a third of that, so a ranking of metals is the calculation's, and may not hold in real contacts. The 25 electron barriers that were calculated at 0.6 eV or less, with 1.5 eV or more for holes, were 0.5 eV too low on average. About a fifth of the library was added after this comparison: most of its magnets, ordered alloys and semimetals, every crystal of over 24 atoms, and those with Pr, Nd or a noble gas. Eleven electron barriers with those metals, seven of them Cr's, were then 0.77 eV off, or 0.43 without Cr on BN, which was 2.2 eV too low. Three more were stopped unfinished.", "properties": {"electron barrier": {"bar": "missed, with an error in a change of substrate of 0.63 eV, against a bar of 0.40 and 1.31 for predicting no change", "least_change_taken_as_resolved": "0.65 eV"}, "hole barrier": {"bar": "missed, with an error in a change of substrate of 0.80 eV, against a bar of 0.40 and 1.71 for predicting no change", "least_change_taken_as_resolved": "0.8 eV"}}, "failed": {"a barrier's change between two metals on one substrate": "an error of 0.44 eV, against a bar of 0.40 and 0.38 for predicting no change", "work of separation": "an error in a change of 1.04 J/m², against a bar of 0.45 and 0.54 for predicting no change"}}, "known_limit": "Against measurements of liquid metals on crystals with a gap, this method's works of separation did worse than predicting no change. They are those of ideal, clean faces, and can be many times the measured ones, above all on diamond, SiC and nitrides.", "warnings": ["The 4f electrons of Pr are held in the core, as for a trivalent atom, by pslibrary's PAW files with an added f projector that was set by agreement with VASP.", "In real PrOBr, 4f levels can lie inside this gap, which may then be narrower by over 1 eV, with a higher valence edge, and neither code has them.", "Nothing tests how far the two crystals would react in time, or whether this interface could be grown. Other faces, endings or oxygen contents can give very different values."], "substrate": {"formula": "PrOBr", "space_group": "P4/nmm", "lattice_lengths_A": [4.102, 4.102, 7.367], "face": "(001)", "cells_in_the_ending": 1, "outer_planes_before_relaxing": "Br, Pr at 1.5 Å, O₂ at 2.7 Å", "on_the_relaxed_bare_face": "each element's outermost atom lies at a depth of 0.0 Å for Br, 1.6 Å for Pr and 2.8 Å for O", "hse06_gap_eV": 5.38, "r2scan_rvv10_gap_without_spin_orbit_coupling_eV": 4.8, "spin_orbit_coupling_included": true, "bare_ionisation_energy_eV": 7.69, "bare_electron_affinity_eV": 2.32}, "film": {"formula": "Th", "space_group": "Fm-3m", "lattice_lengths_A": [5.022, 5.022, 5.022], "face": "(100)", "cells_in_the_ending": 1, "outer_planes_before_relaxing": "Th, Th at 2.5 Å", "note": "The lattice lengths are the unstrained crystal's, and the bare levels the strained film's.", "bare_work_function_eV": 3.28}, "fit": "5 cells of Th(100) on 4 of PrOBr(001), with [031] along [100], in 67.3 Å² and 97 atoms; the film is strained by +3.3% and +3.3% in the plane and −2.7% along its normal", "values": {"electron_barrier_eV": 0.98, "hole_barrier_eV": 4.4, "work_of_separation_J_per_m2": 0.47, "shortest_distance_across_A": 3.07, "interface_dipole_eV": -0.01}, "standard_errors": {}, "definitions": {"electron_barrier_eV": "The substrate's conduction edge less the Fermi level.", "hole_barrier_eV": "The Fermi level less the substrate's valence edge.", "work_of_separation_J_per_m2": "The energy to part the interface into two relaxed slabs, with the film still strained.", "shortest_distance_across_A": "The shortest distance between an atom of the substrate and one of the film.", "interface_dipole_eV": "How far joining raises the film's levels against the substrate's, from where a common vacuum level puts them."}, "search": ["the learned potential PET-MAD, with D3's dispersion, relaxed 32 placings, and has a work of separation of 0.68 J/m² for this one", "PrOBr ends, before relaxing and in one cell of its face, in Br, Pr at 1.5 Å, O₂ at 2.7 Å", "the potential has no spin, and was given La in place of Pr"], "other_endings": [], "bonding": "shortest distance across 3.07 Å (Th–Br, the film's atom first); contacts within 1.17 times their covalent radii and 0.7 Å of both atoms' shortest: Th–Br 13.4 per nm² at 3.07–3.81 Å", "structure": {"cell_A": [[8.205, 0.0, 0.0], [0.0, 8.205, 0.0], [0.0, 0.0, 46.08]], "symbols": "Br Pr O O Pr Br Br Pr O O Pr Br Br Pr O O Pr Br Br Pr O O Pr Br Br Pr O O Pr Br Br Pr O O Pr Br Br Pr O O Pr Br Br Pr O O Pr Br Br Pr O O Pr Br Br Pr O O Pr Br Br Pr O O Pr Br Br Pr O O Pr Br Th Th Th Th Th Th Th Th Th Th Th Th Th Th Th Th Th Th Th Th Th Th Th Th Th", "substrate_atoms": 72, "positions_from_the_learned_potential_A": [[2.05, 0.0, 6.95], [0.0, 2.05, 8.56], [0.01, 0.0, 9.77], [2.06, 2.05, 9.77], [2.05, 0.0, 10.99], [0.0, 2.05, 12.5], [2.05, 0.0, 14.51], [0.0, 2.05, 16.0], [0.0, 0.0, 17.19], [2.05, 2.05, 17.19], [2.05, 0.0, 18.37], [0.0, 2.05, 19.86], [2.05, 0.0, 21.88], [0.0, 2.05, 23.27], [0.0, 8.2, 24.58], [2.05, 2.05, 24.56], [2.05, 0.0, 25.7], [8.2, 2.04, 27.45], [2.05, 4.1, 6.95], [0.0, 6.15, 8.56], [0.01, 4.1, 9.77], [2.06, 6.15, 9.77], [2.05, 4.1, 10.99], [0.0, 6.15, 12.5], [2.05, 4.1, 14.51], [0.0, 6.15, 16.0], [0.0, 4.1, 17.19], [2.05, 6.15, 17.19], [2.05, 4.1, 18.37], [0.0, 6.15, 19.86], [2.05, 4.1, 21.88], [0.0, 6.15, 23.28], [0.0, 4.11, 24.57], [2.05, 6.15, 24.57], [2.05, 4.1, 25.7], [0.02, 6.13, 27.6], [6.15, 0.0, 6.95], [4.11, 2.05, 8.56], [4.11, 0.0, 9.77], [6.16, 2.05, 9.77], [6.15, 0.0, 10.99], [4.1, 2.05, 12.5], [6.15, 0.0, 14.51], [4.1, 2.05, 16.0], [4.1, 0.0, 17.19], [6.15, 2.05, 17.19], [6.15, 0.0, 18.37], [4.1, 2.05, 19.86], [6.15, 0.0, 21.88], [4.1, 2.05, 23.28], [4.11, 8.2, 24.56], [6.16, 2.05, 24.56], [6.15, 0.0, 25.7], [4.1, 2.05, 27.27], [6.15, 4.1, 6.95], [4.11, 6.15, 8.56], [4.11, 4.1, 9.77], [6.16, 6.15, 9.77], [6.15, 4.1, 10.99], [4.1, 6.15, 12.5], [6.15, 4.1, 14.51], [4.1, 6.15, 16.0], [4.1, 4.1, 17.19], [6.15, 6.15, 17.19], [6.15, 4.1, 18.37], [4.1, 6.15, 19.86], [6.15, 4.1, 21.88], [4.1, 6.15, 23.27], [4.11, 4.11, 24.56], [6.16, 6.15, 24.58], [6.16, 4.1, 25.7], [4.1, 6.16, 27.45], [7.35, 3.68, 39.13], [6.53, 1.21, 36.93], [7.35, 3.68, 34.72], [6.57, 1.2, 32.51], [7.39, 3.72, 30.2], [0.79, 0.4, 39.13], [8.17, 6.14, 36.93], [0.79, 0.39, 34.72], [8.18, 6.13, 32.54], [0.74, 0.36, 30.21], [4.07, 2.04, 39.13], [3.25, 7.78, 36.93], [4.07, 2.04, 34.72], [3.21, 7.75, 32.5], [4.08, 2.03, 30.36], [5.71, 6.96, 39.13], [4.89, 4.5, 36.93], [5.71, 6.96, 34.72], [4.92, 4.53, 32.5], [5.73, 6.92, 30.22], [2.43, 5.32, 39.13], [1.61, 2.85, 36.93], [2.43, 5.32, 34.72], [1.58, 2.89, 32.5], [2.41, 5.36, 30.19]], "relaxed_positions_A": [[2.05, 0.0, 6.95], [0.0, 2.05, 8.56], [0.01, 0.0, 9.77], [2.06, 2.05, 9.77], [2.05, 0.0, 10.99], [0.0, 2.05, 12.5], [2.05, 0.0, 14.51], [0.0, 2.05, 16.0], [0.0, 0.0, 17.19], [2.05, 2.05, 17.19], [2.05, 0.0, 18.37], [0.0, 2.05, 19.86], [2.05, 0.0, 21.88], [-0.0, 2.05, 23.37], [0.0, 8.21, 24.57], [2.05, 2.05, 24.56], [2.06, -0.01, 25.74], [8.2, 2.05, 27.3], [2.05, 4.1, 6.95], [0.0, 6.15, 8.56], [0.01, 4.1, 9.77], [2.06, 6.15, 9.77], [2.05, 4.1, 10.99], [0.0, 6.15, 12.5], [2.05, 4.1, 14.51], [0.0, 6.15, 16.0], [0.0, 4.1, 17.19], [2.05, 6.15, 17.19], [2.05, 4.1, 18.37], [0.0, 6.15, 19.86], [2.05, 4.1, 21.88], [0.0, 6.15, 23.38], [-0.0, 4.1, 24.57], [2.05, 6.15, 24.57], [2.05, 4.1, 25.75], [0.02, 6.16, 27.34], [6.15, 0.0, 6.95], [4.11, 2.05, 8.56], [4.11, 0.0, 9.77], [6.16, 2.05, 9.77], [6.15, 0.0, 10.99], [4.1, 2.05, 12.5], [6.15, 0.0, 14.51], [4.1, 2.05, 16.0], [4.1, 0.0, 17.19], [6.15, 2.05, 17.19], [6.15, 0.0, 18.37], [4.1, 2.05, 19.86], [6.15, 0.0, 21.88], [4.1, 2.05, 23.37], [4.1, 8.2, 24.55], [6.16, 2.05, 24.56], [6.16, 0.0, 25.74], [4.1, 2.04, 27.15], [6.15, 4.1, 6.95], [4.11, 6.15, 8.56], [4.11, 4.1, 9.77], [6.16, 6.15, 9.77], [6.15, 4.1, 10.99], [4.1, 6.15, 12.5], [6.15, 4.1, 14.51], [4.1, 6.15, 16.0], [4.1, 4.1, 17.19], [6.15, 6.15, 17.19], [6.15, 4.1, 18.37], [4.1, 6.15, 19.86], [6.15, 4.1, 21.88], [4.1, 6.15, 23.37], [4.1, 4.11, 24.56], [6.15, 6.15, 24.57], [6.15, 4.11, 25.75], [4.1, 6.16, 27.3], [7.34, 3.7, 39.35], [6.52, 1.24, 37.15], [7.34, 3.7, 34.94], [6.52, 1.22, 32.48], [7.46, 3.72, 30.16], [0.78, 0.42, 39.35], [8.16, 6.16, 37.15], [0.78, 0.42, 34.94], [8.17, 6.17, 32.55], [0.65, 0.39, 30.14], [4.06, 2.06, 39.35], [3.24, 7.8, 37.15], [4.06, 2.06, 34.94], [3.22, 7.81, 32.47], [4.06, 2.1, 30.22], [5.7, 6.99, 39.35], [4.88, 4.52, 37.15], [5.7, 6.98, 34.94], [4.9, 4.53, 32.51], [5.73, 6.84, 30.14], [2.42, 5.35, 39.35], [1.6, 2.88, 37.15], [2.42, 5.34, 34.94], [1.58, 2.89, 32.5], [2.4, 5.45, 30.16]], "largest_force_eV_per_A": 0.046}, "run_times": ["structure search with the learned potential PET-MAD and D3 (97 atoms): 99 s on 16 vCPUs (AMD EPYC).", "r²SCAN+rVV10 potentials and edges of a bulk crystal in our DFT code (6 atoms): 11 s on 16 vCPUs (AMD EPYC).", "HSE06 band edges of a bulk crystal in our DFT code (6 atoms): 23 s on 16 vCPUs (AMD EPYC).", "r²SCAN+rVV10 relaxation of a slab in our DFT code (97 atoms): 750 s on 16 vCPUs (Intel Xeon).", "r²SCAN+rVV10 single point of a slab in our DFT code, 2 runs (72 to 97 atoms): 28 to 304 s each on 16 vCPUs (AMD EPYC, Intel Xeon).", "r²SCAN+rVV10 relaxation of a slab in our DFT code, 2 runs (25 to 72 atoms): 25 to 55 s each on 16 vCPUs (AMD EPYC, Intel Xeon).", "r²SCAN+rVV10 single point of a slab in our DFT code (25 atoms): 39 s on 16 vCPUs (AMD EPYC)."]}